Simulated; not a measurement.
{"series": "Selective deposition: each precursor on a layer of toluidine [p-toluidine] on amorphous HfO₂ with 6.7 OH per nm²", "what_changes": "the precursor", "about": "These values are gathered from the members' own records, and the series may have further members that aren't given here. A pair of members is compared in the methods that have both. The methods disagree on it if two put it in opposite orders, each by more than any stated margin, and it's otherwise too close to tell if one is within that margin. Signs are counted likewise. A percentage is null where the mean size is within the margin. Agreement between methods doesn't show that they're right.", "quantities": [{"quantity": "the whole precursor's adsorption energy on the full layer, in eV", "methods_and_checks": ["Plane-wave PAW DFT on slabs in the DFT code. Learned potentials proposed the structures, r²SCAN+rVV10 converged them, and any other method is a single point on those. Energies have no zero-point terms. Each member has the fastest of its searched reactions, by transition-state theory at 250 °C and 10 Pa, so the sort can change along the series. A product can fall back until its by-product leaves, or until a further step uses it up, which is assumed to take a second. An H atom that splits off an arriving molecule on a metal is assumed not to return. The layer is one packing in a small periodic cell, on an ideal slab, and a missing molecule repeats in every cell. A real layer has a range of gaps, and boundaries and dirt, and can spread aside to make room. A co-reactant can also change it, as by hydrolysing a silane's remaining ligands. So these numbers don't say whether a real film grows. No barrier in a layer has been checked against a measurement. Forty cases on layers were searched again, from another seed and with twice the effort. In r²SCAN+rVV10, 76 bound states moved by 0.06 eV on average (5% of the binding), and three were lower by 0.2 to 0.9 eV. 126 reactions' tops moved by 0.15 eV (13% of their mean distance from the gas's level): 12 were lower by 0.2 to 1.3 eV, and 14 higher by 0.2 to 1.0. So the fastest rate at 250 °C moved over a hundredfold on 17 of 75 faces. Both searches share their potentials and their rules for sites, and can miss the same path. These are calculated steps on ideal slabs, and no forecast of whether or where a film grows, even where the methods agree. A rule that we built on such steps called 22 of 50 published cases of selective deposition rightly (44%), where always saying “no selectivity” gets 25."], "members": [{"member": "Hf(NMe₂)₄ [tetrakis(dimethylamido)hafnium]", "r²SCAN+rVV10": -0.67, "rev-vdW-DF2": -0.59, "optB88-vdW": -0.92, "HSE06-D3(BJ)": -0.71, "ωB97M-V": -0.77}, {"member": "HfCl₄ [hafnium tetrachloride]", "r²SCAN+rVV10": -0.39, "rev-vdW-DF2": -0.35, "optB88-vdW": -0.53, "HSE06-D3(BJ)": -0.5, "ωB97M-V": -0.45}], "agreement": {"margin": 0.1, "all methods": {"on_each_member's_sign": {"agree": 2, "disagree": 0}, "on_each_pair's_order": {"agree": 1, "disagree": 0}}, "rev-vdW-DF2 against r²SCAN+rVV10": {"on_each_member's_sign": {"agree": 2, "disagree": 0}, "on_each_pair's_order": {"agree": 1, "disagree": 0}, "mean_difference": 0.06, "mean_absolute_difference_as_percent_of_the_mean_size": 11.3, "mean_absolute_difference_in_changes_between_members_as_percent_of_their_mean_size": 14.3}, "optB88-vdW against r²SCAN+rVV10": {"on_each_member's_sign": {"agree": 2, "disagree": 0}, "on_each_pair's_order": {"agree": 1, "disagree": 0}, "mean_difference": -0.195, "mean_absolute_difference_as_percent_of_the_mean_size": 36.8, "mean_absolute_difference_in_changes_between_members_as_percent_of_their_mean_size": 39.3}, "HSE06-D3(BJ) against r²SCAN+rVV10": {"on_each_member's_sign": {"agree": 2, "disagree": 0}, "on_each_pair's_order": {"agree": 1, "disagree": 0}, "mean_difference": -0.075, "mean_absolute_difference_as_percent_of_the_mean_size": 14.2, "mean_absolute_difference_in_changes_between_members_as_percent_of_their_mean_size": 25.0}, "ωB97M-V against r²SCAN+rVV10": {"on_each_member's_sign": {"agree": 2, "disagree": 0}, "on_each_pair's_order": {"agree": 1, "disagree": 0}, "mean_difference": -0.08, "mean_absolute_difference_as_percent_of_the_mean_size": 15.1, "mean_absolute_difference_in_changes_between_members_as_percent_of_their_mean_size": 14.3}}}, {"quantity": "the energy of the fastest reaction's top on the full layer, from the reactants, in eV"}, {"quantity": "the whole precursor's adsorption energy on the layer with one molecule missing, in eV", "methods_and_checks": ["Plane-wave PAW DFT on slabs in the DFT code. Learned potentials proposed the structures, r²SCAN+rVV10 converged them, and any other method is a single point on those. Energies have no zero-point terms. Each member has the fastest of its searched reactions, by transition-state theory at 250 °C and 10 Pa, so the sort can change along the series. A product can fall back until its by-product leaves, or until a further step uses it up, which is assumed to take a second. An H atom that splits off an arriving molecule on a metal is assumed not to return. The layer is one packing in a small periodic cell, on an ideal slab, and a missing molecule repeats in every cell. A real layer has a range of gaps, and boundaries and dirt, and can spread aside to make room. A co-reactant can also change it, as by hydrolysing a silane's remaining ligands. So these numbers don't say whether a real film grows. No barrier in a layer has been checked against a measurement. Forty cases on layers were searched again, from another seed and with twice the effort. In r²SCAN+rVV10, 76 bound states moved by 0.06 eV on average (5% of the binding), and three were lower by 0.2 to 0.9 eV. 126 reactions' tops moved by 0.15 eV (13% of their mean distance from the gas's level): 12 were lower by 0.2 to 1.3 eV, and 14 higher by 0.2 to 1.0. So the fastest rate at 250 °C moved over a hundredfold on 17 of 75 faces. Both searches share their potentials and their rules for sites, and can miss the same path. These are calculated steps on ideal slabs, and no forecast of whether or where a film grows, even where the methods agree. A rule that we built on such steps called 22 of 50 published cases of selective deposition rightly (44%), where always saying “no selectivity” gets 25."], "members": [{"member": "Hf(NMe₂)₄ [tetrakis(dimethylamido)hafnium]", "r²SCAN+rVV10": -0.95, "rev-vdW-DF2": -0.73, "optB88-vdW": -1.17, "HSE06-D3(BJ)": -0.92, "ωB97M-V": -1.12}, {"member": "HfCl₄ [hafnium tetrachloride]", "note": "It binds more strongly beyond a barrier to its entry.", "r²SCAN+rVV10": -0.9, "rev-vdW-DF2": -0.46, "optB88-vdW": -0.72, "HSE06-D3(BJ)": -1.02, "ωB97M-V": -1.22}], "agreement": {"margin": 0.1, "all methods": {"on_each_member's_sign": {"agree": 2, "disagree": 0}, "on_each_pair's_order": {"agree": 0, "disagree": 0, "too_close_to_tell": 1}}, "rev-vdW-DF2 against r²SCAN+rVV10": {"on_each_member's_sign": {"agree": 2, "disagree": 0}, "on_each_pair's_order": {"agree": 0, "disagree": 0, "too_close_to_tell": 1}, "mean_difference": 0.33, "mean_absolute_difference_as_percent_of_the_mean_size": 35.7, "mean_absolute_difference_in_changes_between_members_as_percent_of_their_mean_size": null}, "optB88-vdW against r²SCAN+rVV10": {"on_each_member's_sign": {"agree": 2, "disagree": 0}, "on_each_pair's_order": {"agree": 0, "disagree": 0, "too_close_to_tell": 1}, "mean_difference": -0.02, "mean_absolute_difference_as_percent_of_the_mean_size": 21.6, "mean_absolute_difference_in_changes_between_members_as_percent_of_their_mean_size": null}, "HSE06-D3(BJ) against r²SCAN+rVV10": {"on_each_member's_sign": {"agree": 2, "disagree": 0}, "on_each_pair's_order": {"agree": 0, "disagree": 0, "too_close_to_tell": 1}, "mean_difference": -0.045, "mean_absolute_difference_as_percent_of_the_mean_size": 8.1, "mean_absolute_difference_in_changes_between_members_as_percent_of_their_mean_size": null}, "ωB97M-V against r²SCAN+rVV10": {"on_each_member's_sign": {"agree": 2, "disagree": 0}, "on_each_pair's_order": {"agree": 0, "disagree": 0, "too_close_to_tell": 1}, "mean_difference": -0.245, "mean_absolute_difference_as_percent_of_the_mean_size": 26.5, "mean_absolute_difference_in_changes_between_members_as_percent_of_their_mean_size": null}}}, {"quantity": "the energy of the fastest reaction's top on the layer with one molecule missing, from the reactants, in eV"}]}